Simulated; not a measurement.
{"formula": "AgSb5O13", "space_group": "Cmcm", "property": "band gap", "method": {"name": "HSE06, without phonons or spin–orbit coupling, but for the values that name the coupling", "program": "dft", "known_error": "In our tests on 80 compounds of Cu or Ag, HSE06 missed the measured gap by 0.35 eV on average, and was usually too narrow."}, "notes": ["The change that spin–orbit coupling makes to the gap is from HSE06 made self-consistent with it.", "HSE06's band edges weren't searched for again with the coupling, so its gap with that may really be narrower.", "Coordinates of k are in the reciprocal axes of the conventional cell."], "caution": "The crystal's structure or ground state is in some doubt; see the notes after the results.", "structure": {"cell": {"a": 6.605, "b": 8.915, "c": 16.584}, "sites": [["Ag", "4c", 0, 0.1311, 0.25], ["Sb", "4a", 0, 0, 0], ["Sb", "8f", 0, 0.232, 0.6395], ["Sb", "8f", 0, 0.3853, 0.0794], ["O", "4c", 0, 0.8266, 0.25], ["O", "8e", 0.3105, 0, 0], ["O", "8f", 0, 0.0138, 0.6148], ["O", "8f", 0, 0.2261, 0.5103], ["O", "8f", 0, 0.4466, 0.6526], ["O", "16h", 0.2023, 0.27, 0.1352]], "relaxed_in": "r²SCAN", "starting_structure": "a guess, made by putting other elements into another crystal's structure, and relaxing or resizing it with learned potentials"}, "values": {"band_gap_eV": 2.14, "gap_type": "indirect, but nearly direct", "valence_top_at": "zone-boundary point k = (0.5, 0.5, 0)", "conduction_bottom_at": "Γ", "least_direct_gap_eV": 2.17, "least_direct_gap_at": "Γ", "band_gap_with_spin_orbit_eV": 2.06, "least_direct_gap_with_spin_orbit_eV": 2.07}, "ground_state": {"method": "r²SCAN", "program": "dft", "energy_above_hull_meV_per_atom": 0, "band_gap_eV": 0.97, "band_gap_with_spin_orbit_eV": 0.87, "magnetic_order": "none"}, "notes_on_the_results": {"notes": ["The remaining notes are on the crystal's structure and ground state.", "The ground state's band edges weren't searched for again with spin–orbit coupling, so its gap with that may be too wide."]}, "run_times": {"this_property": ["HSE06 single point with band energies (38 atoms, 30 k-points, bands at 5 k-points): 41 s on 32 vCPUs (AMD EPYC).", "HSE06 single point with band energies (38 atoms, 9 k-points, bands at 2 k-points): 21 s on 16 vCPUs (AMD EPYC).", "HSE06+SOC single point with band energies (38 atoms, 9 k-points, bands at 2 k-points): 1.9 min on 32 vCPUs (AMD EPYC).", "Together these used 88 vCPU-minutes."]}}